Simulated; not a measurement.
{"formula": "YAlH6", "space_group": "R-3m", "property": "effective masses", "method": {"name": "r²SCAN without spin–orbit coupling or phonons, as the bare bands' conductivity masses, averaged over each edge's carriers at 300 K", "program": "The DFT code and BoltzTraP2 26.3.1", "known_error": "In our tests against HSE06 with spin–orbit coupling, r²SCAN's mean masses were 8% off for the electrons of 12 semiconductors and 13% off for the holes of nine, which were mostly too light."}, "notes": ["A carrier's mass is the harmonic mean over directions.", "The distance to the next band is the least at one k-point, among the states within 0.1 eV of the edge.", "Coordinates of k are in the reciprocal axes of the conventional cell.", "The remaining notes are on the crystal's structure and ground state.", "The gap in r²SCAN is typically 20 to 30% too narrow, by our tests."], "values": {"electron_mass_mₑ": 0.34, "electron_masses_by_direction_mₑ": {"in the ab plane": 0.25, "along c": 1.1}, "electron_density_of_states_mass_mₑ": 0.41, "effective_density_of_conduction_states_at_300_K_per_cm3": 6.6e+18, "conduction_bottom_at": "Γ", "distance_to_the_next_conduction_band_eV": 1.38, "hole_mass_mₑ": 0.56, "hole_masses_by_direction_mₑ": {"in the ab plane": 0.93, "along c": 0.31}, "hole_density_of_states_mass_mₑ": 2.9, "effective_density_of_valence_states_at_300_K_per_cm3": 1.2e+20, "valence_top_at": "near k = (0.13, 0, 0.53)", "distance_to_the_next_valence_band_eV": 0.0}, "structure": {"cell": {"a": 6.248, "c": 5.988}, "sites": [["Y", "3a", 0, 0, 0], ["Al", "3b", 0, 0, 0.5], ["H", "18h", 0.1215, 0.8785, 0.6819]], "relaxed_in": "r²SCAN", "starting_structure": "a guess, made by putting other elements into another crystal's structure, and relaxing or resizing it with learned potentials"}, "ground_state": {"method": "r²SCAN", "program": "dft", "energy_above_hull_meV_per_atom": 36, "magnetic_order": "none"}, "run_times": {"this_property": ["r²SCAN single point with band energies, 6 runs (8 atoms, 160 k-points): from 4 s (bands at 1 k-point) to 8 s (bands at 320 k-points) on 4 vCPUs (Intel Xeon), summing to 41 s.", "BoltzTraP2, band interpolation and Boltzmann transport (8 atoms, 3 bands, 615 irreducible k-points): 12 s on 4 vCPUs (AMD EPYC).", "Together these used 3.5 vCPU-minutes."]}}